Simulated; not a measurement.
{"material": "P-3m1 La₂O₂S(01-11) on Pna2₁ MgSiN₂(100)", "family": "junctions of semiconductors and insulators", "design": {"substrate": "MgSiN2", "film": "La2O2S", "fit": 1}, "method": "One abrupt interface between two stoichiometric slabs in vacuum, at 0 K, with the film strained to the substrate. Indices are on the axes of each space group's standard setting. Each crystal was relaxed beforehand in r²SCAN+rVV10 in VASP. The learned potential PET-MAD ranked its faces and endings, and with D3 chose the arrangement, and but for magnetic metals and some other magnets set the film's thinning and inner displacements and each slab's far face, which DFT holds as they are. r²SCAN+rVV10 in our DFT code (PAW, 480 eV, dipole correction) relaxed up to 6 Å on each side of the interface, and the same atoms of each slab alone, for up to three pairs of endings. The values are those of the pair with the highest work of separation less the cost of its two cuts, which is the potential's less what the bare slabs gain in DFT. Band edges are those of the unstrained bulk crystals in HSE06, plus any spin–orbit shift from r²SCAN in VASP, lined up by the atoms' potentials in each slab's middle, and followed to the interface along any field there.", "check_against_measurements": {"summary": "The valence offsets were compared with published measurements on 103 pairs, whatever face was measured, and the conduction offsets on 40, many of them derived from measured gaps. They were 0.91 and 0.93 eV off (root mean square). Half of the valence offsets were within 0.38 eV, but 19 missed by over 1 eV, and the worst by 3.9 eV. Sorted afterwards, those with a face that is said to be made neutral by a partly filled plane, or with a warning of a field, did no better than predicting no change, and those with a gap of over 6 eV were about 1.2 eV off. The work and the dipole are unchecked. About a fifth of the library was added after this comparison: most of its magnets, ordered alloys and semimetals, every crystal of over 24 atoms, and those with Pr, Nd or a noble gas.", "properties": {"valence offset": {"bar": "missed, with a mean error in a change of 0.92 eV, against a bar of 0.35 and 1.76 for predicting no change", "least_change_taken_as_resolved": "0.95 eV"}, "conduction offset": {"bar": "missed, with a mean error in a change of 0.70 eV, against a bar of 0.35 and 1.42 for predicting no change", "least_change_taken_as_resolved": "0.95 eV"}}}, "warnings": ["Nothing tests how far the two crystals would react in time, or whether this interface could be grown. Other faces, endings or oxygen contents can give very different values."], "caution": "Some of these results are doubtful; see the notes after them.", "substrate": {"formula": "MgSiN2", "space_group": "Pna2_1", "lattice_lengths_A": [5.261, 6.445, 4.974], "face": "(100)", "cells_in_the_ending": 1, "outer_planes_before_relaxing": "MgSiN, N at 0.3 Å, MgSiN at 0.9 Å, N at 1.1 Å", "on_the_relaxed_bare_face": "each element's outermost atom lies at a depth of 0.0 Å for N, 0.0 Å for Mg and 0.6 Å for Si", "hse06_gap_eV": 5.59, "r2scan_rvv10_gap_without_spin_orbit_coupling_eV": 4.77, "spin_orbit_coupling_included": false, "bare_ionisation_energy_eV": 6.36, "bare_electron_affinity_eV": 0.78}, "film": {"formula": "La2O2S", "space_group": "P-3m1", "lattice_lengths_A": [4.042, 4.042, 6.931], "face": "(01-11)", "cells_in_the_ending": 1, "outer_planes_before_relaxing": "O, LaS at 0.8 Å, La at 1.1 Å, O at 1.8 Å", "on_the_relaxed_bare_face": "each element's outermost atom lies at a depth of 0.0 Å for O, 0.5 Å for La and 0.6 Å for S", "note": "The lattice lengths are the unstrained crystal's, and the bare levels the strained film's.", "hse06_gap_eV": 4.08, "r2scan_rvv10_gap_without_spin_orbit_coupling_eV": 3.34, "spin_orbit_coupling_included": true, "bare_ionisation_energy_eV": 5.71, "bare_electron_affinity_eV": 1.62}, "fit": "2 cells of La₂O₂S(01-11) on 2 of MgSiN₂(100), with [11-2-3] along [01-1], in 64.1 Å² and 172 atoms; the film is strained by +1.5% and +0.7% in the plane and −0.4% along its normal", "values": {"valence_offset_eV": -0.26, "conduction_offset_eV": -1.77, "work_of_separation_J_per_m2": 1.45, "shortest_distance_across_A": 1.66, "interface_dipole_eV": -0.92, "alignment": "staggered (type II), with the lower conduction edge in La₂O₂S and the higher valence edge in MgSiN₂"}, "standard_errors": {}, "definitions": {"valence_offset_eV": "The film's valence edge less the substrate's.", "conduction_offset_eV": "The film's conduction edge less the substrate's.", "work_of_separation_J_per_m2": "The energy to part the interface into two relaxed slabs, with the film still strained.", "shortest_distance_across_A": "The shortest distance between an atom of the substrate and one of the film.", "interface_dipole_eV": "How far joining raises the film's levels against the substrate's, from where a common vacuum level puts them."}, "search": ["the learned potential PET-MAD, with D3's dispersion, relaxed 32 placings, and has a work of separation of 1.51 J/m² for this one", "MgSiN₂ ends, before relaxing and in one cell of its face, in MgSiN, N at 0.3 Å, MgSiN at 0.9 Å, N at 1.1 Å", "La₂O₂S ends, before relaxing and in one cell of its face, in O, LaS at 0.8 Å, La at 1.1 Å, O at 1.8 Å"], "other_endings": [], "bonding": "shortest distance across 1.66 Å (O–Si, the film's atom first); contacts within 1.17 times their covalent radii and 0.7 Å of both atoms' shortest: O–Si 1.6 per nm² at 1.66 Å, O–Mg 1.6 per nm² at 2.04 Å, S–Mg 1.6 per nm² at 2.54 Å, La–N 4.7 per nm² at 2.54–3.12 Å, La–Si 1.6 per nm² at 3.25 Å", "structure": {"cell_A": [[4.974, 6.445, 0.0], [-4.974, 6.445, 0.0], [0.0, 0.0, 50.4]], "symbols": "N Mg Si N N Si Mg N N Mg Si N N Si Mg N N Mg Si N N Si Mg N N Mg Si N N Si Mg N N Mg Si N N Si Mg N N Mg Si N N Si Mg N N Mg Si N N Si Mg N N Mg Si N N Si Mg N N Mg Si N N Si Mg N N Mg Si N N Si Mg N N Mg Si N N Si Mg N N Mg Si N N Si Mg N N Mg Si N N Si Mg N N Mg Si N N Si Mg N O La S La O O La S La O O La S La O O La S La O O La S La O O La S La O O La S La O O La S La O O La S La O O La S La O O La S La O O La S La O", "substrate_atoms": 112, "positions_from_the_learned_potential_A": [[0.39, 5.49, 7.4], [2.4, 5.61, 7.44], [-2.66, 8.91, 7.96], [0.69, 2.6, 7.74], [-1.78, 10.3, 8.19], [-0.02, 10.56, 8.25], [-0.0, 7.2, 8.29], [-2.09, 7.42, 8.49], [0.36, 4.2, 10.02], [2.49, 4.06, 10.19], [-2.57, 7.23, 10.22], [-4.28, 7.06, 10.31], [3.19, 5.84, 10.84], [-0.05, 12.07, 10.93], [-0.0, 8.87, 11.0], [-2.11, 8.66, 11.13], [0.38, 5.44, 12.62], [2.48, 5.65, 12.76], [-2.55, 8.86, 12.83], [0.69, 2.61, 12.94], [-1.79, 10.28, 13.45], [-0.06, 10.48, 13.57], [-0.0, 7.24, 13.64], [-2.1, 7.45, 13.77], [0.38, 4.22, 15.25], [2.48, 4.01, 15.39], [-2.55, 7.25, 15.46], [-4.28, 7.06, 15.57], [3.18, 5.83, 16.08], [-0.06, 12.08, 16.2], [-0.0, 8.88, 16.27], [-2.1, 8.67, 16.4], [0.38, 5.44, 17.88], [2.48, 5.65, 18.02], [-2.55, 8.86, 18.09], [0.69, 2.61, 18.2], [-1.79, 10.28, 18.71], [-0.06, 10.48, 18.83], [-0.0, 7.24, 18.9], [-2.1, 7.45, 19.03], [0.37, 4.2, 20.52], [2.46, 3.99, 20.65], [-2.55, 7.28, 20.73], [-4.28, 7.1, 20.83], [3.18, 5.8, 21.33], [-0.07, 12.12, 21.39], [0.01, 8.8, 21.46], [-2.13, 8.68, 21.75], [0.42, 5.44, 23.06], [2.46, 5.63, 23.28], [-2.52, 8.74, 23.53], [0.73, 2.58, 23.7], [-1.73, 10.26, 24.11], [-0.15, 10.44, 23.64], [0.1, 7.2, 24.24], [-2.04, 7.33, 24.38], [0.39, 11.93, 7.4], [-2.57, 5.61, 7.44], [2.31, 8.91, 7.96], [0.69, 9.04, 7.74], [-1.78, 3.86, 8.19], [-0.02, 4.11, 8.25], [-0.0, 0.76, 8.29], [2.89, 7.42, 8.49], [0.36, 10.65, 10.02], [-2.49, 4.06, 10.19], [2.41, 7.23, 10.22], [0.7, 7.06, 10.31], [-1.78, 5.84, 10.84], [-0.05, 5.63, 10.93], [-0.0, 2.42, 11.0], [2.87, 8.66, 11.13], [0.38, 11.89, 12.62], [-2.49, 5.65, 12.76], [2.42, 8.86, 12.83], [0.69, 9.05, 12.94], [-1.79, 3.84, 13.45], [-0.06, 4.03, 13.57], [-0.0, 0.79, 13.64], [2.87, 7.45, 13.77], [0.38, 10.67, 15.25], [-2.49, 4.01, 15.39], [2.42, 7.25, 15.46], [0.69, 7.06, 15.57], [-1.79, 5.83, 16.08], [-0.06, 5.64, 16.2], [-0.0, 2.43, 16.27], [2.87, 8.67, 16.4], [0.38, 11.89, 17.88], [-2.49, 5.65, 18.02], [2.42, 8.86, 18.09], [0.69, 9.05, 18.2], [-1.79, 3.84, 18.71], [-0.06, 4.03, 18.83], [-0.0, 0.79, 18.9], [2.87, 7.45, 19.03], [0.39, 10.67, 20.52], [-2.46, 4.0, 20.67], [2.43, 7.24, 20.71], [0.7, 7.04, 20.79], [-1.79, 5.84, 21.31], [-0.07, 5.63, 21.42], [0.0, 2.44, 21.64], [2.85, 8.64, 21.65], [0.39, 11.93, 23.11], [-2.46, 5.66, 23.26], [2.48, 8.81, 23.38], [0.72, 9.05, 23.46], [-1.76, 3.84, 23.82], [-0.1, 4.1, 24.05], [-0.11, 0.75, 24.3], [2.78, 7.37, 24.29], [-1.85, 8.55, 43.0], [-1.46, 6.28, 42.49], [-4.6, 6.41, 42.43], [-0.18, 9.85, 42.08], [0.24, 7.6, 41.34], [-1.87, 5.95, 40.17], [-3.99, 6.89, 39.46], [0.41, 10.31, 39.24], [-0.17, 7.27, 39.05], [-2.28, 8.21, 38.36], [-4.38, 6.6, 37.08], [0.97, 10.76, 36.33], [0.39, 7.72, 36.16], [-2.67, 7.9, 35.99], [-2.3, 5.61, 35.24], [0.58, 10.46, 33.97], [0.95, 8.17, 33.22], [-2.12, 8.35, 33.05], [-2.69, 5.31, 32.87], [-2.32, 3.02, 32.13], [0.51, 7.88, 30.86], [-1.61, 8.76, 30.1], [-2.09, 5.78, 29.79], [2.25, 9.21, 29.82], [0.06, 10.09, 29.01], [-2.04, 8.48, 27.63], [-1.77, 6.22, 26.61], [-2.27, 3.17, 27.03], [-0.23, 9.66, 26.79], [0.21, 7.48, 26.25], [0.64, 5.33, 43.0], [1.03, 3.06, 42.49], [-2.11, 3.19, 42.43], [2.31, 6.62, 42.08], [2.73, 4.38, 41.34], [0.61, 2.73, 40.17], [-1.51, 3.66, 39.46], [2.89, 7.08, 39.24], [2.31, 4.05, 39.05], [0.21, 4.98, 38.36], [-1.89, 3.38, 37.08], [3.45, 7.54, 36.33], [2.88, 4.49, 36.16], [-0.18, 4.68, 35.99], [0.19, 2.39, 35.24], [3.07, 7.23, 33.97], [3.43, 4.94, 33.22], [0.37, 5.12, 33.05], [-0.2, 2.09, 32.87], [-4.81, 6.24, 32.13], [3.08, 4.62, 30.9], [1.02, 5.56, 30.13], [0.34, 2.51, 29.96], [-0.23, 12.4, 29.79], [2.72, 7.0, 29.17], [1.53, 4.84, 27.97], [0.76, 2.97, 27.08], [-4.72, 6.29, 26.65], [2.32, 6.69, 26.71], [0.22, 4.71, 25.55]], "relaxed_positions_A": [[0.39, 5.49, 7.4], [2.4, 5.61, 7.44], [-2.66, 8.91, 7.96], [0.69, 2.6, 7.74], [-1.78, 10.3, 8.19], [-0.02, 10.56, 8.25], [-0.0, 7.2, 8.29], [-2.09, 7.42, 8.49], [0.36, 4.2, 10.02], [2.49, 4.06, 10.19], [-2.57, 7.23, 10.22], [-4.28, 7.06, 10.31], [3.19, 5.84, 10.84], [-0.05, 12.07, 10.93], [-0.0, 8.87, 11.0], [-2.11, 8.66, 11.13], [0.38, 5.44, 12.62], [2.48, 5.65, 12.76], [-2.55, 8.86, 12.83], [0.69, 2.61, 12.94], [-1.79, 10.28, 13.45], [-0.06, 10.48, 13.57], [-0.0, 7.24, 13.64], [-2.1, 7.45, 13.77], [0.38, 4.22, 15.25], [2.48, 4.01, 15.39], [-2.55, 7.25, 15.46], [-4.28, 7.06, 15.57], [3.18, 5.83, 16.08], [-0.06, 12.08, 16.2], [-0.0, 8.88, 16.27], [-2.1, 8.67, 16.4], [0.38, 5.44, 17.88], [2.48, 5.65, 18.02], [-2.55, 8.86, 18.09], [0.69, 2.61, 18.2], [-1.79, 10.28, 18.71], [-0.06, 10.48, 18.83], [-0.0, 7.24, 18.9], [-2.1, 7.45, 19.03], [0.36, 4.2, 20.52], [2.46, 3.99, 20.65], [-2.55, 7.28, 20.74], [-4.28, 7.1, 20.83], [3.18, 5.8, 21.33], [-0.07, 12.12, 21.4], [0.0, 8.8, 21.47], [-2.13, 8.68, 21.75], [0.43, 5.43, 23.07], [2.46, 5.63, 23.29], [-2.52, 8.74, 23.54], [0.72, 2.58, 23.71], [-1.74, 10.26, 24.13], [-0.16, 10.44, 23.65], [0.11, 7.19, 24.25], [-2.04, 7.32, 24.39], [0.39, 11.93, 7.4], [-2.57, 5.61, 7.44], [2.31, 8.91, 7.96], [0.69, 9.04, 7.74], [-1.78, 3.86, 8.19], [-0.02, 4.11, 8.25], [-0.0, 0.76, 8.29], [2.89, 7.42, 8.49], [0.36, 10.65, 10.02], [-2.49, 4.06, 10.19], [2.41, 7.23, 10.22], [0.7, 7.06, 10.31], [-1.78, 5.84, 10.84], [-0.05, 5.63, 10.93], [-0.0, 2.42, 11.0], [2.87, 8.66, 11.13], [0.38, 11.89, 12.62], [-2.49, 5.65, 12.76], [2.42, 8.86, 12.83], [0.69, 9.05, 12.94], [-1.79, 3.84, 13.45], [-0.06, 4.03, 13.57], [-0.0, 0.79, 13.64], [2.87, 7.45, 13.77], [0.38, 10.67, 15.25], [-2.49, 4.01, 15.39], [2.42, 7.25, 15.46], [0.69, 7.06, 15.57], [-1.79, 5.83, 16.08], [-0.06, 5.64, 16.2], [-0.0, 2.43, 16.27], [2.87, 8.67, 16.4], [0.38, 11.89, 17.88], [-2.49, 5.65, 18.02], [2.42, 8.86, 18.09], [0.69, 9.05, 18.2], [-1.79, 3.84, 18.71], [-0.06, 4.03, 18.83], [-0.0, 0.79, 18.9], [2.87, 7.45, 19.03], [0.39, 10.67, 20.52], [-2.45, 4.0, 20.67], [2.43, 7.24, 20.71], [0.7, 7.04, 20.79], [-1.79, 5.85, 21.32], [-0.07, 5.63, 21.43], [0.01, 2.44, 21.65], [2.86, 8.64, 21.65], [0.39, 11.93, 23.11], [-2.47, 5.66, 23.27], [2.48, 8.81, 23.39], [0.71, 9.04, 23.47], [-1.77, 3.85, 23.81], [-0.11, 4.1, 24.05], [-0.11, 0.74, 24.31], [2.78, 7.36, 24.29], [-1.82, 8.58, 43.04], [-1.43, 6.3, 42.53], [-4.57, 6.43, 42.47], [-0.15, 9.87, 42.12], [0.27, 7.62, 41.38], [-1.84, 5.98, 40.21], [-3.96, 6.91, 39.5], [0.44, 10.33, 39.28], [-0.14, 7.29, 39.08], [-2.25, 8.23, 38.39], [-4.34, 6.63, 37.12], [1.0, 10.78, 36.37], [0.42, 7.74, 36.19], [-2.64, 7.93, 36.02], [-2.27, 5.64, 35.28], [0.61, 10.48, 34.0], [0.98, 8.19, 33.26], [-2.08, 8.37, 33.08], [-2.66, 5.33, 32.91], [-2.29, 3.04, 32.17], [0.53, 7.88, 30.89], [-1.6, 8.76, 30.12], [-2.07, 5.78, 29.81], [2.27, 9.21, 29.83], [0.07, 10.1, 29.03], [-2.04, 8.46, 27.64], [-1.74, 6.21, 26.65], [-2.26, 3.17, 27.02], [-0.23, 9.66, 26.8], [0.22, 7.47, 26.27], [0.67, 5.35, 43.04], [1.06, 3.08, 42.53], [-2.08, 3.21, 42.47], [2.34, 6.65, 42.12], [2.76, 4.4, 41.38], [0.64, 2.75, 40.21], [-1.48, 3.69, 39.5], [2.92, 7.11, 39.28], [2.35, 4.07, 39.08], [0.24, 5.01, 38.39], [-1.86, 3.41, 37.12], [3.49, 7.56, 36.37], [2.91, 4.52, 36.19], [-0.15, 4.7, 36.02], [0.22, 2.41, 35.28], [3.1, 7.26, 34.0], [3.47, 4.97, 33.26], [0.4, 5.15, 33.08], [-0.17, 2.11, 32.91], [-4.78, 6.27, 32.17], [3.09, 4.63, 30.93], [1.02, 5.56, 30.15], [0.34, 2.52, 29.97], [-0.22, 12.4, 29.81], [2.73, 7.0, 29.17], [1.53, 4.84, 27.97], [0.77, 2.96, 27.08], [-4.71, 6.26, 26.64], [2.32, 6.69, 26.72], [0.21, 4.71, 25.56]], "largest_force_eV_per_A": 0.078}, "notes_on_the_results": {"warnings": ["The joined cell has rearranged, moving an atom of O in La₂O₂S by 2.5 Å, and another search could end elsewhere."]}, "run_times": ["structure search with the learned potential PET-MAD and D3 (172 atoms): 416 s on 16 vCPUs (AMD EPYC).", "r²SCAN+rVV10 potentials and edges of a bulk crystal in our DFT code, 2 runs (5 to 16 atoms): 5 to 6 s each on 16 vCPUs (AMD EPYC).", "HSE06 band edges of a bulk crystal in our DFT code, 2 runs (5 to 16 atoms): 8 to 16 s each on 16 vCPUs (AMD EPYC).", "r²SCAN+rVV10 relaxation of a slab in our DFT code, 3 runs (60 to 172 atoms): 49 to 164 s each on 16 vCPUs (Intel Xeon).", "r²SCAN+rVV10 single point of a slab in our DFT code, 3 runs (60 to 172 atoms): 60 to 384 s each on 16 vCPUs (Intel Xeon)."]}